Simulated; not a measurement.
{"formula": "Mn4P3", "space_group": "C2/m", "property": "plasma frequency and Fermi velocity", "method": {"name": "r²SCAN", "program": "The DFT code and BoltzTraP2 26.3.1", "known_error": "In our tests on 28 metals, its plasma frequencies missed the measured ones by 13% in the median and were mostly too high, most of all in the magnets Fe and FeSn, at 1.7 and 2.6 times the measured."}, "notes": ["BoltzTraP2 interpolated the bands from 1138 irreducible k-points. The sums over the Fermi surface are at 300 K, without spin–orbit coupling. The plasma frequency is Drude's, unscreened. All electrons are taken to have one mean free path λ, which isn't calculated. Correlations that make electrons heavier are left out.", "These are the figures of the magnetic order that is given, and can change much with that order.", "The remaining notes are on the crystal's structure and ground state.", "r²SCAN can give a metal moments that are too large, or that the real one lacks, and can choose the wrong order.", "r²SCAN's large moments on Mn made several metals' volumes over 5% too large in our tests."], "structure": {"cell": {"a": 12.918, "b": 3.34, "c": 8.953, "beta": 100.11}, "sites": [["Mn", "2a", 0, 0, 0], ["Mn", "2c", 0, 0, 0.5], ["Mn", "4i", 0.2191, 0, 0.1674], ["Mn", "4i", 0.3378, 0, 0.5702], ["Mn", "4i", 0.434, 0, 0.2621], ["P", "4i", 0.0643, 0, 0.2706], ["P", "4i", 0.1755, 0, 0.6473], ["P", "4i", 0.3616, 0, 0.0097]], "relaxed_in": "r²SCAN", "starting_structure": "a guess, made by putting other elements into another crystal's structure, and relaxing or resizing it with learned potentials"}, "values": {"plasma_frequency_eV": 2.13, "rms_fermi_velocity_1e5_m_per_s": 2.39, "resistivity_times_mean_free_path_1e-16_ohm_m2": 27.7, "lowest_plasma_frequency_eV": 1.67, "highest_plasma_frequency_eV": 2.44, "resistivity_times_mean_free_path_along_best_axis_1e-16_ohm_m2": 21.6, "resistivity_times_mean_free_path_along_worst_axis_1e-16_ohm_m2": 41.8}, "ground_state": {"method": "r²SCAN", "program": "dft", "energy_above_hull_meV_per_atom": 2, "magnetic_order": "antiferromagnetic"}, "notes_on_the_results": {"notes": ["The plasma frequency is 2.44 eV along b, 2.21 along [10−1] and 1.67 at 20° from [101], with a root mean square of 2.13. On their own k-mesh, these sums have 0.41 states per eV and atom at the Fermi level.", "The resistivity times λ is 21.6 × 10⁻¹⁶ Ω m² along b, 26.1 at 4° from [10−1] and 41.8 at 17° from [101], with a harmonic mean of 27.7."]}, "run_times": {"this_property": ["r²SCAN single point with band energies, 11 runs (28 atoms, 270 k-points, spin-polarised): from 58 s (bands at 64 k-points) to 2.7 min (bands at 320 k-points) on 16 vCPUs, summing to 21 min.", "BoltzTraP2, band interpolation and Boltzmann transport, 4 runs (28 atoms, 20 bands): from 3 s (64 irreducible k-points) to 10 s (1,138 irreducible k-points) on 4 vCPUs (Intel Xeon), summing to 21 s.", "Together these used 5.7 vCPU-hours."]}}